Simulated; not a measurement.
{"material": "Pnnm CrB₄(101) on Fd-3m Ge(100)", "family": "metals on semiconductors and insulators", "design": {"substrate": "Ge", "film": "CrB4", "fit": 1}, "method": "One abrupt interface between two stoichiometric slabs in vacuum, at 0 K, with the film strained to the substrate. Indices are on the axes of each space group's standard setting. Each crystal was relaxed beforehand in r²SCAN+rVV10 in VASP. The learned potential PET-MAD ranked its faces and endings, and with D3 chose the arrangement, and but for magnetic metals and some other magnets set the film's thinning and inner displacements and each slab's far face, which DFT holds as they are. r²SCAN+rVV10 in our DFT code (PAW, 480 eV, dipole correction) relaxed up to 6 Å on each side of the interface, and the same atoms of each slab alone, for up to three pairs of endings. The values are those of the pair with the highest work of separation less the cost of its two cuts, which is the potential's less what the bare slabs gain in DFT. Band edges are those of the unstrained bulk crystals in HSE06, plus any spin–orbit shift from r²SCAN in VASP, lined up by the atoms' potentials in each slab's middle, and followed to the interface along any field there.", "check_against_measurements": {"summary": "The barriers were compared with published measurements on 249 pairs, whatever face was measured and with a pair's two barriers related by its measured gap, and were 0.45 eV off for electrons and 0.53 for holes (root mean square), with the largest misses on wide gaps. Their differences between two substrates under one metal beat predicting none, though for electrons only narrowly without the gaps of over 5 eV, but those between two metals on one substrate didn't: they were 0.44 eV off against 0.38, though 70% of those measured at 0.2 eV or more had the right sign. The works were compared with those of 62 pairs, mostly from liquid drops on ceramics or glass and then raised by 28% (the median by which the solid metals' calculated surface energies exceed their liquids' measured surface tensions), and were 0.76 J/m² too high on average, most of all on nitrides, SiC and diamond, and their differences were worse than predicting none (1.04 against 0.54 J/m²). The dipole is unchecked. Where two metals' barriers were calculated to differ by 0.65 eV or more, the measured difference was typically a third of that, so a ranking of metals is the calculation's, and may not hold in real contacts. The 25 electron barriers that were calculated at 0.6 eV or less, with 1.5 eV or more for holes, were 0.5 eV too low on average. About a fifth of the library was added after this comparison: most of its magnets, ordered alloys and semimetals, every crystal of over 24 atoms, and those with Pr, Nd or a noble gas. Eleven electron barriers with those metals, seven of them Cr's, were then 0.77 eV off, or 0.43 without Cr on BN, which was 2.2 eV too low. Three more were stopped unfinished.", "properties": {"electron barrier": {"bar": "missed, with an error in a change of substrate of 0.63 eV, against a bar of 0.40 and 1.31 for predicting no change", "least_change_taken_as_resolved": "0.65 eV"}, "hole barrier": {"bar": "missed, with an error in a change of substrate of 0.80 eV, against a bar of 0.40 and 1.71 for predicting no change", "least_change_taken_as_resolved": "0.8 eV"}}, "failed": {"a barrier's change between two metals on one substrate": "an error of 0.44 eV, against a bar of 0.40 and 0.38 for predicting no change", "work of separation": "an error in a change of 1.04 J/m², against a bar of 0.45 and 0.54 for predicting no change"}}, "known_limit": "Against measurements of liquid metals on crystals with a gap, this method's works of separation did worse than predicting no change. They are those of ideal, clean faces, and can be many times the measured ones, above all on diamond, SiC and nitrides. Our DFT code often warns that a k-mesh, which is shifted off Γ, lacks the crystal's symmetry. For 107 bulk crystals with that warning, the HSE06 gaps were within 0.1 eV of VASP's. Its effect on the slabs is untested.", "warnings": ["Nothing tests how far the two crystals would react in time, or whether this interface could be grown. Other faces, endings or oxygen contents can give very different values."], "caution": "Some of these results are doubtful; see the notes after them.", "substrate": {"formula": "Ge", "space_group": "Fd-3m", "lattice_lengths_A": [5.658, 5.658, 5.658], "face": "(100)", "cells_in_the_ending": 1, "outer_planes_before_relaxing": "Ge, Ge at 1.4 Å, Ge at 2.8 Å", "hse06_gap_eV": 0.67, "r2scan_rvv10_gap_without_spin_orbit_coupling_eV": 0.44, "spin_orbit_coupling_included": true, "bare_ionisation_energy_eV": 4.57, "bare_electron_affinity_eV": 3.9}, "film": {"formula": "CrB4", "space_group": "Pnnm", "lattice_lengths_A": [4.706, 5.452, 2.845], "face": "(101)", "cells_in_the_ending": 1, "outer_planes_before_relaxing": "B₄, Cr₂ at 0.5 Å, B₄ at 1.0 Å, B₄ at 2.5 Å", "on_the_relaxed_bare_face": "each element's outermost atom lies at a depth of 0.0 Å for B and 0.5 Å for Cr", "note": "The lattice lengths are the unstrained crystal's, and the bare levels the strained film's.", "bare_work_function_eV": 5.29}, "fit": "1 cell of CrB₄(101) on 2 of Ge(100), with [10-1] along [001], in 32.0 Å² and 86 atoms; the film is strained by +3.8% and +2.9% in the plane and −0.9% along its normal", "values": {"electron_barrier_eV": 0.87, "hole_barrier_eV": -0.2, "work_of_separation_J_per_m2": 1.97, "shortest_distance_across_A": 2.32, "interface_dipole_eV": 0.51}, "standard_errors": {"electron_barrier_eV": 0.2, "hole_barrier_eV": 0.2, "interface_dipole_eV": 0.2}, "definitions": {"electron_barrier_eV": "The substrate's conduction edge less the Fermi level.", "hole_barrier_eV": "The Fermi level less the substrate's valence edge.", "work_of_separation_J_per_m2": "The energy to part the interface into two relaxed slabs, with the film still strained.", "shortest_distance_across_A": "The shortest distance between an atom of the substrate and one of the film.", "interface_dipole_eV": "How far joining raises the film's levels against the substrate's, from where a common vacuum level puts them.", "standard_errors": "Rough allowances for tied endings, a field in a slab, charge in r²SCAN's bands or a semimetal's gap on the k-mesh. They aren't statistical, and leave out the method's own error."}, "search": ["the learned potential PET-MAD, with D3's dispersion, relaxed 32 placings, and has a work of separation of 2.12 J/m² for this one", "Ge ends, before relaxing and in one cell of its face, in Ge, Ge at 1.4 Å, Ge at 2.8 Å", "CrB₄ ends, before relaxing and in one cell of its face, in B₄, Cr₂ at 0.5 Å, B₄ at 1.0 Å, B₄ at 2.5 Å", "the far face of Ge, away from the interface, is capped with hydrogen, which the count of atoms includes"], "other_endings": [], "bonding": "shortest distance across 2.32 Å (B–Ge, the film's atom first); contacts within 1.17 times their covalent radii and 0.7 Å of both atoms' shortest: B–Ge 3.1 per nm² at 2.32 Å, Cr–Ge 6.2 per nm² at 2.51–2.60 Å", "structure": {"cell_A": [[4.001, 4.001, 0.0], [-4.001, 4.001, 0.0], [0.0, 0.0, 48.0]], "symbols": "Ge Ge Ge Ge Ge Ge Ge Ge Ge Ge Ge Ge Ge Ge Ge Ge H H Ge Ge Ge Ge Ge Ge Ge Ge Ge Ge Ge Ge Ge Ge Ge Ge H H B B B B Cr Cr B B B B B B B B Cr Cr B B B B B B B B Cr Cr B B B B B B B B Cr Cr B B B B B B B B Cr Cr B B B B", "substrate_atoms": 36, "positions_from_the_learned_potential_A": [[0.01, 2.01, 7.77], [0.0, 0.01, 9.14], [-2.0, 4.01, 10.55], [2.0, 2.0, 11.97], [-0.0, 2.0, 13.39], [-0.0, 4.0, 14.81], [2.0, 4.0, 16.22], [-2.0, 6.0, 17.63], [0.0, 2.0, 19.05], [0.0, 0.0, 20.46], [-2.0, 4.0, 21.88], [-2.0, 6.0, 23.29], [-0.0, 2.0, 24.66], [-0.02, 0.08, 26.12], [-2.02, 4.0, 27.53], [-1.39, 5.95, 28.89], [1.19, 2.02, 6.82], [-1.19, 2.01, 6.83], [0.01, 6.01, 7.77], [0.0, 4.01, 9.14], [2.0, 4.01, 10.55], [-2.0, 2.0, 11.97], [-0.0, 6.0, 13.39], [-0.0, 8.0, 14.81], [-2.0, 4.0, 16.22], [-2.0, 2.0, 17.63], [0.0, 6.0, 19.05], [-0.0, 4.0, 20.46], [2.0, 4.0, 21.88], [2.0, 6.0, 23.29], [-0.0, 5.99, 24.76], [0.01, 3.91, 26.15], [2.01, 4.01, 27.61], [1.32, 6.03, 28.92], [1.19, 6.02, 6.82], [-1.19, 6.01, 6.83], [-0.06, 2.72, 41.18], [2.57, 4.08, 41.18], [-1.06, 4.06, 41.03], [-0.08, 7.08, 41.03], [1.95, 2.1, 40.77], [-2.04, 2.09, 40.77], [0.96, 4.03, 40.54], [-0.11, 1.11, 40.55], [-0.11, 5.46, 40.43], [-2.69, 4.04, 40.43], [-1.04, 1.68, 38.99], [1.53, 3.11, 38.98], [-2.08, 3.11, 38.84], [-1.04, 6.06, 38.84], [0.93, 1.08, 38.42], [0.93, 5.07, 38.42], [-0.06, 3.02, 38.03], [2.88, 4.08, 38.03], [-1.14, 4.43, 37.92], [0.28, 7.01, 37.91], [1.93, 4.67, 36.56], [0.52, 2.09, 36.57], [0.83, 6.06, 36.45], [-2.09, 4.98, 36.45], [3.87, 4.01, 36.05], [-0.13, 4.01, 36.05], [-1.09, 1.97, 35.64], [1.83, 3.05, 35.64], [-2.19, 3.37, 35.53], [-0.78, 5.94, 35.53], [0.87, 3.58, 34.18], [-0.55, 1.02, 34.18], [-0.18, 5.01, 34.05], [-3.13, 3.97, 34.06], [2.81, 2.95, 33.66], [-1.18, 2.96, 33.67], [1.8, 4.92, 33.27], [0.78, 1.94, 33.26], [0.78, 6.37, 33.14], [-1.77, 4.92, 33.11], [-0.15, 2.55, 31.7], [2.41, 3.99, 31.7], [-1.21, 4.0, 31.57], [-0.14, 6.94, 31.63], [1.8, 1.94, 31.29], [1.8, 5.96, 31.33], [0.78, 3.96, 31.11], [-0.18, 0.92, 31.07], [-0.2, 5.36, 30.78], [-2.81, 3.93, 30.9]], "relaxed_positions_A": [[0.01, 2.01, 7.77], [0.0, 0.01, 9.14], [-2.0, 4.01, 10.55], [2.0, 2.0, 11.97], [0.0, 2.0, 13.39], [0.0, 4.0, 14.81], [2.0, 4.0, 16.22], [-2.0, 6.0, 17.63], [0.0, 2.0, 19.05], [0.0, 0.0, 20.46], [-2.0, 4.0, 21.88], [-2.0, 6.0, 23.29], [-0.0, 2.01, 24.65], [-0.01, 0.09, 26.12], [-2.01, 4.04, 27.51], [-1.37, 5.99, 28.85], [1.19, 2.02, 6.82], [-1.19, 2.01, 6.83], [0.01, 6.01, 7.77], [0.0, 4.01, 9.14], [2.0, 4.01, 10.55], [-2.0, 2.0, 11.97], [0.0, 6.0, 13.39], [0.0, 8.0, 14.81], [-2.0, 4.0, 16.22], [-2.0, 2.0, 17.63], [0.0, 6.0, 19.05], [0.0, 4.0, 20.46], [2.0, 4.0, 21.88], [2.0, 6.0, 23.29], [-0.0, 6.01, 24.76], [0.01, 3.92, 26.13], [2.0, 4.04, 27.58], [1.32, 6.07, 28.87], [1.19, 6.02, 6.82], [-1.19, 6.01, 6.83], [-0.04, 2.74, 41.23], [2.6, 4.1, 41.23], [-1.04, 4.08, 41.08], [-0.06, 7.1, 41.08], [1.98, 2.12, 40.82], [-2.02, 2.11, 40.82], [0.99, 4.05, 40.6], [-0.09, 1.13, 40.6], [-0.08, 5.48, 40.48], [-2.66, 4.06, 40.48], [-1.01, 1.7, 39.04], [1.56, 3.13, 39.04], [-2.06, 3.13, 38.9], [-1.01, 6.08, 38.9], [0.95, 1.09, 38.47], [0.96, 5.09, 38.47], [-0.04, 3.04, 38.08], [2.9, 4.1, 38.09], [-1.11, 4.45, 37.97], [0.31, 7.03, 37.97], [1.96, 4.69, 36.61], [0.55, 2.11, 36.62], [0.86, 6.08, 36.51], [-2.06, 5.0, 36.51], [3.9, 4.03, 36.1], [-0.1, 4.03, 36.1], [-1.06, 1.99, 35.69], [1.85, 3.07, 35.69], [-2.17, 3.38, 35.58], [-0.76, 5.96, 35.58], [0.9, 3.63, 34.2], [-0.5, 1.04, 34.2], [-0.2, 5.01, 34.1], [-3.12, 3.93, 34.1], [2.84, 2.97, 33.69], [-1.16, 2.98, 33.69], [1.87, 4.93, 33.3], [0.8, 2.02, 33.29], [0.79, 6.34, 33.17], [-1.79, 4.92, 33.15], [-0.17, 2.56, 31.67], [2.42, 3.98, 31.72], [-1.24, 3.96, 31.57], [-0.18, 6.87, 31.67], [1.77, 1.89, 31.3], [1.76, 5.92, 31.34], [0.77, 3.95, 31.08], [-0.2, 0.93, 31.04], [-0.24, 5.34, 30.77], [-2.86, 3.91, 30.9]], "largest_force_eV_per_A": 0.055}, "notes_on_the_results": {"warnings": ["Alone, the slab of Ge has states deep in its gap, as a face that isn't fully reconstructed does. Its bare levels, the dipole and the work may therefore be far from a real surface's, and so may the line-up where the crystals hardly bond.", "The Fermi level has reached r²SCAN's own valence band, whose carriers hold it back, so the barriers are less sure. The edges are read just behind the relaxed atoms.", "A negative barrier's size isn't reliable, since the edges were corrected after the charge had settled, and the k-mesh misses the band's extremum. It means that there is little or no barrier, and that the other is about the gap."]}, "run_times": ["structure search with the learned potential PET-MAD and D3 (86 atoms): 144 s on 16 vCPUs (AMD EPYC).", "r²SCAN+rVV10 potentials and edges of a bulk crystal in our DFT code (2 atoms): 3 s on 16 vCPUs (AMD EPYC).", "HSE06 band edges of a bulk crystal in our DFT code (2 atoms): 4 s on 16 vCPUs (AMD EPYC).", "r²SCAN+rVV10 relaxation of a slab in our DFT code, 3 runs (36 to 86 atoms): 62 to 295 s each on 16 vCPUs (Intel Xeon).", "r²SCAN+rVV10 single point of a slab in our DFT code, 3 runs (36 to 86 atoms): 40 to 213 s each on 16 vCPUs (Intel Xeon)."]}